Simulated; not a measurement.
{"film": "amorphous In–Ga–Zn oxide (In:Ga:Zn = 3:2:1)", "defect": "a doubly ionised oxygen vacancy", "series": "Oxygen vacancies in whole cells of amorphous In–Ga–Zn oxides, from film to film", "method": "Plane-wave PAW DFT in our DFT code, at the one k-point (¼, ¼, ¼) and at the film's own fixed lattice. r²SCAN found the structures, with the middle of a smooth cutoff at 330 eV in the searches and then at 540 eV. HSE06, DD-PBE0 and HISS are single points at those structures, at 510 eV. DD-PBE0 has 1/ε∞ = 0.267 of exact exchange, by the film's calculated ε∞, and HISS is a double range-separated hybrid. An even number of electrons was relaxed without spin, and then tested for a lower magnetic state in r²SCAN, but not in the hybrids. \"HSE06, relaxed\" has each structure converged again in HSE06. The search alone was at the k-point (½, ½, ½). A site is named by the metals about its O in the perfect film. A vacancy's site is the O's place that is left over when all O are matched to those by the least movement. The vacancy was relaxed at every O, and again with each near O halfway into it. Further starts came from a learned potential, which relaxed nine hard shakes at every O, and annealed the 16 lowest sites for 16 ps at up to 900 K. The neutral vacancy was relaxed at every O and about the lowest ionised forms, with metals drawn together, but had no anneal of its own, which may raise the level. A neutral form counts only if it keeps its electrons, though one that gives them to the conduction band may lie lower. A minimum or a hop wasn't kept if its atoms that move over 0.5 Å (16 or more, for a neutral form) form a chain across the cell, and so join their own images. A glass can relax for good when it's disturbed. So at low or limiting minima the defect was undone and the film relaxed, and any gain of over 0.05 eV was added back there, and at each minimum that is nearer to that film than to the first. That test can miss a gain, so a low site may still owe some of its depth to one. It can also find a gain that a form hadn't taken, which puts that form too high. A vacancy's O was put back in its own place and in other holes, 24 of them for the lowest sites. Hops between those minima were then tried in rounds, the likeliest to carry the flow first, by nudged elastic bands, and each saddle was converged and relaxed down both sides. It gets the lesser of their gains, and lies no lower than either. A converged elastic band also joins its own ends, at its top, and a low one that failed to was run longer, with twice the images. A band can step over a narrow saddle or a gain, or pass through a minimum or a hop that spans the cell, and so may join its ends too low. A minimum's chain across the cell was counted from the first film. But once the search had ended, up to two refused minima of charge +2 were tested further, if they lay over 0.05 eV under the lowest and had no chain as counted from a film that had relaxed for good. Each was kept if it stayed that low after more tests for a gain, and also after allowing for its change against plain vacancies in a cell four times as large. A gain that those tests found was also added back at any kept minimum that is nearer to its film than to every earlier one. The long-range barrier is the top of the lowest way that was found from a site to its own periodic image, over the cell's lowest site, without the zero-point energy. The diffusivity D is that of one defect in equilibrium on the whole periodic network, as the mean of three axes. The search aims at the lowest way in any direction, so D is often that of one channel, which repeats from cell to cell. Rates are from harmonic transition-state theory with quantum modes and no thermal expansion, times Skodje and Truhlar's tunnelling factor for a parabolic barrier. A prefactor is one saddle's rate divided by exp(−barrier/kT), so it includes the zero-point energy, which the barrier leaves out. Every method's rate has r²SCAN's prefactor, in which any other mode within 15 cm⁻¹ of zero counts as 15. The modes are the whole cell's, at the search's settings. A site's share of the time includes its vibrations' free energy, and a rate from the lowest site counts only for that site's share. Only the sites and saddles that matter most were converged at 540 eV, and have their own hybrids and modes. The rest keep the search's energies, moved as those moved on average, though a hybrid can reorder them by a few tenths of an eV. A linear fit of ours, of the hybrids' energies to interatomic distances, then picked any further minima of charge +2 that a hybrid might put under the lowest, and up to three of those were converged too. One was passed over if it lay in another relaxed film, or if its own or a neighbour's undoing showed a gain in r²SCAN, or by that fit one of over half its depth in a hybrid. No value is the fit's. It also picked saddles to converge, where their assumed heights made a hybrid's way across seem too low or too high. A step's free energy is never taken as lower than that of either end. Where unconverged minima more than halved D in that way, the weightiest were converged too. A missed hop would make D too low, and a missed deeper site too high. A real film also has rarer and deeper sites than one cell, and other defects that trap, so fewer defects should move more slowly there. A formation energy has the Fermi level at the same method's conduction edge, with the atoms at rest, counts O from ½O₂ and H from ½H₂, and has Kumagai and Oba's correction for a charge's images, as the mean over the cell's converged structures at that charge. The level is the Fermi level at which the lowest forms that were found at the two charges tie, wherever they lie in the cell. It's counted from that edge, so one in the gap is negative. D is the vacancy's, as the net flow of O that it carries, and not a tracer's. D at the edge is for the Fermi level at the conduction edge, if the ionised vacancy freely becomes the cell's lowest neutral one, which is assumed not to move. That one's hops would raise it, and a lower neutral form would lower it. It leaves out the charge +1, and the change in vibrations between those two. In, Ga and Zn count as bonded to O within 2.65, 2.35 and 2.5 Å, and to H within 2.45, 2.2 and 2.25. A bond to O is broken or made if it passes that by 0.15 Å on both sides.", "film's_making": "The film is modelled by 8 cubic, periodic and stoichiometric cells of 174 atoms, with no surface and no hydrogen of their own. A learned potential cooled each from a melt, at 10 K/ps from 1,900 to 700 K, at no pressure. r²SCAN relaxed the cells to zero pressure, though a cube keeps a shear stress of about 1 GPa, and aged them: it put a vacancy (neutral, and +2) or a proton at each O, or a hydride beside each metal atom, relaxed, undid that and relaxed again, and kept any form that was over 0.04 eV lower with no O–O or metal–metal bond. A wider search can still find lower ones. A sputtered or ALD film isn't made so, and its structure may differ.", "known_errors": "An ionised vacancy's change fills much of so small a cell, so one cell's figures are rough. In six cells of different compositions, r²SCAN's search went on with more starts at every O, about 65% more hops and a longer anneal at 1,000 K. That found a lower way across in three, by 0.10 to 0.32 eV, and moved the barrier by 0.13 eV (root mean square; 9%) and D at 300 °C by 0.9 of a decade. In 12 cells the lowest site and the two weightiest saddles were converged again in a cell eight times as large, in r²SCAN at the lower cutoff and with no new search. The heights of 19 saddles moved by 0.27 eV (root mean square; 19% of the mean barrier), and by up to 0.8, while 5 didn't converge. None of those cells was of lowered density. A minimum that is nearer to several relaxed films than to the first takes the greatest of their gains, which may be too much. At the search's own sites every method takes r²SCAN's gain, which the lowest has in about a third of the cells. Some of a site's depth in a hybrid may be a gain of the film's that r²SCAN lacks. The remaining tests were of single hops in such films. At the full cutoff and with opposite finite differences, 12 hops' r²SCAN prefactors moved by 0.08 of a decade (root mean square; 20%), but the harmonic approximation itself wasn't tested. At the same structures, 31 r²SCAN barriers differed in VASP by 0.05 eV (root mean square; 6%). Against the RPA at the same structures, 36 barriers of defects with H were on average 12% lower in r²SCAN, and 7 to 8% in HSE06 and DD-PBE0, while HISS's scattered by 12%. For 24 of bare vacancies, the root mean square difference was 5% in HSE06 and DD-PBE0, 10% in r²SCAN and 14% in HISS.", "lab_check": "We found no measured barrier or rate that is known to be this defect's, so these values are unchecked. Models of films' anneals and transistors' drift that were built on like calculations have missed their tests against measurements.", "cell": {"name": "cell 4", "atoms": "In36 Ga24 Zn12 O102", "side_Å": 13.03, "film's_density_g/cm³": 6.15, "defects_per_cm³": "5e+20"}, "search": "766 relaxations and 630 tried hops gave 613 minima and 327 saddles that were kept. Of those, 5 sites and 8 tops were converged at 540 eV and kept, which in r²SCAN at 300 °C have 85% of the defect's time and 96% of the resistance. The main ones are given.", "lowest_sites": [{"site": "O 113 (InGaZn)", "film's_change": {"furthest_move": "Zn by 1.87 Å", "move_over_0.5_Å": "4 Zn, 10 O, 1 Ga and 1 In", "bonds_broken": "3 In–O, 3 Ga–O and 6 Zn–O", "bonds_made": "2 In–O, 4 Ga–O and 6 Zn–O"}, "over_the_lowest_eV": {"r²SCAN": 0.0, "HSE06": 0.0, "DD-PBE0": 0.0, "HISS": 0.0, "HSE06, relaxed": 0.0}, "share_of_the_defect's_time_in_r²SCAN": {"100 °C": "83%", "400 °C": "29%"}}, {"site": "O 127 (InGa2)", "film's_change": {"furthest_move": "Zn by 1.74 Å", "move_over_0.5_Å": "5 Zn, 10 O and 3 Ga", "bonds_broken": "4 In–O, 1 Ga–O and 7 Zn–O", "bonds_made": "3 In–O, 2 Ga–O and 8 Zn–O"}, "over_the_lowest_eV": {"r²SCAN": 0.14, "HSE06": 0.2, "DD-PBE0": 0.21, "HISS": 0.3, "HSE06, relaxed": 0.2}, "share_of_the_defect's_time_in_r²SCAN": {"100 °C": "2%", "400 °C": "4%"}}], "lowest_way_across_in_r²SCAN": {"steps": 22, "sites": "O 145 (In3), O 93 (In3Zn), O 91 (In3), O 127 (InGa2), O 114 (In2Ga), O 127 (InGa2), O 113 (InGaZn), O 145 (In3)"}, "limiting_steps": [{"step": "O moves into the vacancy", "top": "a saddle", "sites": ["InGaZn", "In3"], "film's_change": {"furthest_move": "O by 1.63 Å", "move_over_0.5_Å": "3 O and 1 Ga", "bonds_broken": "2 In–O and 1 Ga–O", "bonds_made": "1 Ga–O"}, "moving_O's_metals": "In at 2.00 Å (5 O), In at 2.00 Å (6 O)", "imaginary_wavenumber_cm⁻¹": 115, "over_the_lowest_site_eV": {"r²SCAN": 1.5, "HISS": 1.82}, "prefactor_from_r²SCAN's_lowest_site_THz": {"100 °C": 28.0, "200 °C": 23.0, "300 °C": 21.0, "400 °C": 20.0}, "share_of_the_network's_resistance_in_r²SCAN": {"100 °C": "70%", "400 °C": "30%"}, "sets_the_barrier_in": ["r²SCAN", "HSE06", "DD-PBE0", "HSE06, relaxed"], "notes": ["Here or in a minimum beside it the film itself has relaxed for good, for which 0.11 eV, from the search, was added to every method's energy."]}, {"step": "the film rearranges about the defect", "top": "a saddle", "sites": ["InGaZn"], "O_moves_Å": 0.53, "film's_change": {"furthest_move": "O by 1.39 Å", "move_over_0.5_Å": "5 O, 2 Ga and 1 In", "bonds_broken": "4 In–O and 3 Ga–O", "bonds_made": "1 In–O and 4 Ga–O"}, "moving_O's_metals": "In at 2.08 Å (5 O), In at 2.18 Å (5 O), In at 2.36 Å (6 O), In at 2.45 Å (6 O)", "atoms_within_3.5_Å_of_the_moving_O_xyz": "O 0.00 0.00 0.00; In -1.23 -0.64 -1.54; In 1.23 1.30 -1.25; In -1.12 -0.40 2.04; In 2.08 -0.87 0.96; O 0.82 -0.86 2.53; O -0.25 1.16 -2.70; Ga -0.65 2.73 1.00; O 2.82 0.98 0.09; O -2.90 -0.01 1.01; O 0.79 3.06 -0.10; O -0.87 1.84 2.58; O -1.84 -2.58 -0.90; O 1.72 -2.87 -0.07; O -0.01 -1.92 -2.75; O -2.01 2.70 -0.21; O 2.60 -0.08 -2.24", "imaginary_wavenumber_cm⁻¹": 68, "over_the_lowest_site_eV": {"HSE06": 1.8, "DD-PBE0": 1.82, "HISS": 2.05, "HSE06, relaxed": 1.76}, "prefactor_from_r²SCAN's_lowest_site_THz": {"100 °C": 140.0, "200 °C": 130.0, "300 °C": 120.0, "400 °C": 120.0}, "share_of_the_network's_resistance_in_r²SCAN": {"100 °C": "16%", "400 °C": "33%"}, "notes": ["Here or in a minimum beside it the film itself has relaxed for good, for which 0.11 eV, from the search, was added to every method's energy."]}, {"step": "O moves into the vacancy", "top": "a saddle", "sites": ["In2GaZn", "In2Ga"], "O_moves_Å": 1.88, "film's_change": {"furthest_move": "O by 1.88 Å", "move_over_0.5_Å": "3 O, 1 Zn and 1 In", "bonds_broken": "1 In–O and 2 Zn–O", "bonds_made": "1 In–O and 3 Zn–O"}, "moving_O's_metals": "Ga at 1.81 Å (5 O), In at 2.03 Å (5 O)", "atoms_within_3.5_Å_of_the_moving_O_xyz": "O 0.00 0.00 0.00; Ga -1.77 -0.22 -0.29; In 1.83 -0.83 -0.30; O -2.02 1.52 -1.01; Zn -0.14 -2.61 0.98; O 0.40 2.75 0.32; O 0.72 -2.58 -0.87; Ga -0.52 2.51 -1.24; O -1.97 -2.11 0.62; O 1.79 -1.87 1.52; O -2.74 0.41 1.31; In -1.34 0.73 2.75; In 0.58 0.10 -3.16; O 3.13 0.81 0.15; O -2.60 -1.00 -1.74; O 0.90 2.07 -2.40", "imaginary_wavenumber_cm⁻¹": 154, "over_the_lowest_site_eV": {"HSE06": 1.74, "DD-PBE0": 1.77, "HISS": 1.98, "HSE06, relaxed": 1.75}, "prefactor_from_r²SCAN's_lowest_site_THz": {"100 °C": 35.0, "200 °C": 29.0, "300 °C": 26.0, "400 °C": 25.0}, "share_of_the_network's_resistance_in_r²SCAN": {"100 °C": "13%", "400 °C": "18%"}}, {"step": "O moves into the vacancy", "top": "a saddle", "sites": ["InGaZn", "In3"], "O_moves_Å": 1.89, "film's_change": {"furthest_move": "O by 1.89 Å", "move_over_0.5_Å": "5 O, 3 In and 1 Zn", "bonds_broken": "4 In–O and 1 Zn–O", "bonds_made": "3 In–O, 1 Ga–O and 1 Zn–O"}, "moving_O's_metals": "In at 2.00 Å (5 O), In at 2.00 Å (5 O)", "imaginary_wavenumber_cm⁻¹": 111, "over_the_lowest_site_eV": {"DD-PBE0": 1.65, "HISS": 1.77}, "prefactor_from_r²SCAN's_lowest_site_THz": {"100 °C": 3.8, "200 °C": 3.6, "300 °C": 3.4, "400 °C": 3.4}, "share_of_the_network's_resistance_in_r²SCAN": {"100 °C": "0%", "400 °C": "1%"}, "sets_the_barrier_in": ["HISS"]}], "long-range_barrier_eV": {"r²SCAN": 1.5, "HISS": 1.77}, "its_range_across_methods": {"eV": 0.27, "percent_of_their_mean": 17}, "that_barrier_plus_the_lowest_site's_formation_energy_eV": {"r²SCAN": 3.07, "HISS": 4.26}, "plainly_relaxed_vacancies_over_the_lowest_site_in_r²SCAN_eV": {"least": 0.24, "median": 1.53}, "level_(+2/0)_between_the_lowest_forms,_from_the_conduction_edge_eV": {"r²SCAN": 0.59, "HSE06": 0.46, "DD-PBE0": 0.11, "HISS": 0.21, "HSE06, relaxed": 0.41}, "diffusivity": {"100 °C": {"log10_of_D_in_cm²/s": {"r²SCAN": -20.9, "HSE06": -22.4, "DD-PBE0": -22.7, "HISS": -25.2, "HSE06, relaxed": -22.5}, "range_in_decades": 4.2, "log10_of_D_at_the_edge": "the same"}, "200 °C": {"log10_of_D_in_cm²/s": {"r²SCAN": -16.8, "HSE06": -17.9, "DD-PBE0": -18.2, "HISS": -20.1, "HSE06, relaxed": -18.0}, "range_in_decades": 3.3, "log10_of_D_at_the_edge": "the same"}, "300 °C": {"log10_of_D_in_cm²/s": {"r²SCAN": -14.1, "HSE06": -15.0, "DD-PBE0": -15.2, "HISS": -16.8, "HSE06, relaxed": -15.0}, "range_in_decades": 2.7, "log10_of_D_at_the_edge": "the same"}, "400 °C": {"log10_of_D_in_cm²/s": {"r²SCAN": -12.3, "HSE06": -12.9, "DD-PBE0": -13.1, "HISS": -14.4, "HSE06, relaxed": -12.9}, "range_in_decades": 2.1, "log10_of_D_at_the_edge": "the same"}}, "Arrhenius_fit_of_D": {"activation_energy_eV": {"r²SCAN": 1.44, "HISS": 1.78}, "log10_of_D0_in_cm²/s": {"r²SCAN": -1.5, "HSE06": -1.1, "DD-PBE0": -1.1, "HISS": -1.1, "HSE06, relaxed": -1.0}}, "notes": ["The defect was undone at 60 minima of charge +2, and gains of up to 0.13 eV were added back at 70 of all 613. Without that, r²SCAN's barrier in the search would be 1.39 eV and not 1.50.", "The closing checks raised the way's top by 0.11 eV in r²SCAN, and no other way was tried after that."], "run_times": ["rough r²SCAN relaxations of a search, in our DFT code (174 atoms): 35 s on 8 vCPUs (AMD EPYC).", "rough r²SCAN searches for saddles, from guesses or nudged elastic bands, with their descents, in our DFT code, 210 runs (173 atoms): 21 to 296 s each on one H200.", "rough r²SCAN relaxations of a search, in our DFT code, 224 runs (174 atoms): 8 to 43 s each on one H200.", "rough r²SCAN nudged elastic bands with twice the images, and their saddles and descents, in our DFT code (173 atoms): 46 s on one H200.", "r²SCAN relaxation and single point, in our DFT code, 5 runs (173 atoms): 12 to 13 s each on one H200.", "single points in HSE06, DD-PBE0, HISS, with the search for lower states, in our DFT code, 13 runs (173 atoms): 37 to 54 s each on one H200.", "HSE06 relaxation and single point, in our DFT code, 5 runs (173 atoms): 20 to 23 s each on one H200.", "the whole cell's rough r²SCAN force constants, by finite differences, in our DFT code, 13 runs (173 atoms): 126 to 136 s each on one H200.", "r²SCAN saddle search and single point, in our DFT code, 8 runs (173 atoms): 13 s each on one H200.", "HSE06 saddle search and single point, in our DFT code, 8 runs (173 atoms): 27 to 37 s each on one H200.", "the molecule O₂ in each method, in our DFT code (2 atoms): 291 s on 8 vCPUs (AMD EPYC)."]}